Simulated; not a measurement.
{"material": "I4₁/amd LuVO₄(100) on P-3m1 La₂O₃(01-11)", "family": "junctions of semiconductors and insulators", "design": {"substrate": "La2O3", "film": "LuVO4", "fit": 1}, "method": "One abrupt interface between two stoichiometric slabs in vacuum, at 0 K, with the film strained to the substrate. Indices are on the axes of each space group's standard setting. Each crystal was relaxed beforehand in r²SCAN+rVV10 in VASP. The learned potential PET-MAD ranked its faces and endings, and with D3 chose the arrangement, and but for magnetic metals and some other magnets set the film's thinning and inner displacements and each slab's far face, which DFT holds as they are. r²SCAN+rVV10 in our DFT code (PAW, 480 eV, dipole correction) relaxed up to 6 Å on each side of the interface, and the same atoms of each slab alone, for up to three pairs of endings. The values are those of the pair with the highest work of separation less the cost of its two cuts, which is the potential's. Band edges are those of the unstrained bulk crystals in HSE06, plus any spin–orbit shift from r²SCAN in VASP, lined up by the atoms' potentials in each slab's middle, and followed to the interface along any field there.", "check_against_measurements": {"summary": "The valence offsets were compared with published measurements on 103 pairs, whatever face was measured, and the conduction offsets on 40, many of them derived from measured gaps. They were 0.91 and 0.93 eV off (root mean square). Half of the valence offsets were within 0.38 eV, but 19 missed by over 1 eV, and the worst by 3.9 eV. Sorted afterwards, those with a face that is said to be made neutral by a partly filled plane, or with a warning of a field, did no better than predicting no change, and those with a gap of over 6 eV were about 1.2 eV off. The work and the dipole are unchecked. About a fifth of the library was added after this comparison: most of its magnets, ordered alloys and semimetals, every crystal of over 24 atoms, and those with Pr, Nd or a noble gas.", "properties": {"valence offset": {"bar": "missed, with a mean error in a change of 0.92 eV, against a bar of 0.35 and 1.76 for predicting no change", "least_change_taken_as_resolved": "0.95 eV"}, "conduction offset": {"bar": "missed, with a mean error in a change of 0.70 eV, against a bar of 0.35 and 1.42 for predicting no change", "least_change_taken_as_resolved": "0.95 eV"}}}, "known_limit": "Where our DFT code holds a lanthanide's 4f shell in the core, it uses pslibrary's PAW files with an added f projector. That projector was set by agreement with VASP, so a repeat in VASP isn't wholly independent.", "warnings": ["The 4f electrons of Lu are held in the core, as for a trivalent atom, by pslibrary's PAW files with an added f projector that was set by agreement with VASP.", "Nothing tests whether the two crystals would react, or whether this interface could be grown. Other faces, endings or oxygen contents can give very different values."], "caution": "Some of these results are doubtful; see the notes after them.", "substrate": {"formula": "La2O3", "space_group": "P-3m1", "lattice_lengths_A": [3.924, 3.924, 6.077], "face": "(01-11)", "cells_in_the_ending": 1, "outer_planes_before_relaxing": "O, LaO at 0.8 Å, La at 1.2 Å, O at 1.9 Å", "hse06_gap_eV": 5.27, "r2scan_rvv10_gap_without_spin_orbit_coupling_eV": 4.18, "spin_orbit_coupling_included": true, "bare_ionisation_energy_eV": 5.92, "bare_electron_affinity_eV": 0.65}, "film": {"formula": "LuVO4", "space_group": "I4_1/amd", "lattice_lengths_A": [6.945, 6.945, 6.195], "face": "(100)", "cells_in_the_ending": 1, "outer_planes_before_relaxing": "O₂, Lu₂V₂O₄ at 1.3 Å, O₂ at 2.6 Å", "note": "The lattice lengths are the unstrained crystal's, and the bare levels the strained film's.", "hse06_gap_eV": 4.42, "r2scan_rvv10_gap_without_spin_orbit_coupling_eV": 3.26, "spin_orbit_coupling_included": true, "bare_ionisation_energy_eV": 8.89, "bare_electron_affinity_eV": 4.47}, "fit": "2 cells of LuVO₄(100) on 3 of La₂O₃(01-11), with [011] along [10-1-1], in 82.0 Å² and 249 atoms; the film is strained by +0.2% and −5.0% in the plane and +1.8% along its normal", "values": {"valence_offset_eV": -1.91, "conduction_offset_eV": -2.76, "work_of_separation_J_per_m2": 0.87, "shortest_distance_across_A": 2.1, "interface_dipole_eV": 1.06, "alignment": "staggered (type II), with the lower conduction edge in LuVO₄ and the higher valence edge in La₂O₃"}, "standard_errors": {}, "definitions": {"valence_offset_eV": "The film's valence edge less the substrate's.", "conduction_offset_eV": "The film's conduction edge less the substrate's.", "work_of_separation_J_per_m2": "The energy to part the interface into two relaxed slabs, with the film still strained.", "shortest_distance_across_A": "The shortest distance between an atom of the substrate and one of the film.", "interface_dipole_eV": "How far joining raises the film's levels against the substrate's, from where a common vacuum level puts them."}, "search": ["the learned potential PET-MAD, with D3's dispersion, relaxed 32 placings, and has a work of separation of 0.94 J/m² for this one", "La₂O₃ ends, before relaxing and in one cell of its face, in O, LaO at 0.8 Å, La at 1.2 Å, O at 1.9 Å", "LuVO₄ ends, before relaxing and in one cell of its face, in O₂, Lu₂V₂O₄ at 1.3 Å, O₂ at 2.6 Å"], "other_endings": [], "bonding": "shortest distance across 2.10 Å (Lu–O, the film's atom first); contacts within 1.17 times their covalent radii and 0.7 Å of both atoms' shortest: Lu–O 3.7 per nm² at 2.10–2.22 Å, O–La 14.6 per nm² at 2.57–3.19 Å, Lu–La 1.2 per nm² at 4.34 Å", "structure": {"cell_A": [[5.886, 6.963, 0.0], [-5.886, 6.963, 0.0], [0.0, 0.0, 56.0]], "symbols": "O La O La O O La O La O O La O La O O La O La O O La O La O O La O La O O La O La O O La O La O O La O La O O La O La O O La O La O O La O La O O La O La O O La O La O O La O La O O La O La O O La O La O O La O La O O La O La O O La O La O O La O La O O O Lu Lu V V O O O O O O O O Lu Lu V V O O O O O O O O Lu Lu V V O O O O O O O O Lu Lu V V O O O O O O O O Lu Lu V V O O O O O O O O Lu Lu V V O O O O O O O O Lu Lu V V O O O O O O O O Lu Lu V V O O O O O O O O Lu Lu V V O O O O O O O O Lu Lu V V O O O O O O O O Lu Lu V V O O O O O O O O Lu Lu V V O O O O O O", "substrate_atoms": 105, "positions_from_the_learned_potential_A": [[-0.0, 12.93, 7.51], [-3.93, 4.84, 8.09], [0.0, 9.79, 8.52], [1.96, 8.01, 8.65], [-0.0, 6.9, 9.3], [1.96, 11.31, 10.37], [-0.0, 10.14, 10.99], [1.96, 8.27, 11.2], [-3.92, 6.43, 11.58], [0.0, 12.28, 12.22], [0.0, 9.62, 13.32], [1.96, 8.49, 13.98], [-3.92, 6.63, 14.25], [0.0, 11.74, 14.51], [1.96, 10.62, 15.17], [1.96, 7.96, 16.28], [-3.92, 6.83, 16.95], [0.0, 11.94, 17.21], [1.96, 10.09, 17.47], [0.0, 8.96, 18.14], [-3.92, 6.3, 19.25], [0.0, 12.13, 19.92], [1.96, 10.28, 20.18], [-0.0, 8.43, 20.44], [1.96, 7.3, 21.11], [-0.04, 11.64, 22.2], [1.95, 10.55, 22.89], [-0.11, 8.69, 23.25], [-5.86, 6.94, 23.42], [-4.0, 5.75, 24.05], [1.78, 10.05, 25.17], [-0.1, 8.93, 25.78], [-1.74, 7.19, 25.75], [-3.9, 5.18, 26.29], [0.03, 10.86, 27.28], [1.96, 5.97, 7.51], [3.92, 4.84, 8.09], [1.97, 2.83, 8.52], [-1.96, 8.01, 8.65], [-3.92, 6.9, 9.3], [-1.96, 11.31, 10.37], [1.96, 3.18, 10.99], [-1.96, 8.27, 11.2], [3.92, 6.43, 11.58], [1.96, 5.31, 12.22], [1.96, 2.65, 13.32], [-1.96, 8.49, 13.98], [3.92, 6.63, 14.25], [1.96, 4.78, 14.51], [-1.96, 10.62, 15.17], [-1.96, 7.96, 16.28], [3.92, 6.83, 16.95], [1.96, 4.98, 17.21], [-1.96, 10.09, 17.47], [-3.92, 8.96, 18.14], [3.92, 6.3, 19.25], [1.96, 5.17, 19.92], [-1.96, 10.28, 20.18], [-3.92, 8.43, 20.44], [-1.96, 7.3, 21.11], [2.03, 4.72, 22.2], [-2.0, 10.51, 22.96], [-3.73, 8.72, 22.83], [2.0, 6.84, 23.44], [4.02, 5.78, 24.23], [-2.26, 10.18, 25.39], [-4.06, 8.87, 26.23], [-5.7, 6.78, 26.35], [4.15, 5.29, 26.45], [0.16, 3.23, 27.34], [-1.96, 5.97, 7.51], [-0.0, 4.84, 8.09], [-1.96, 2.83, 8.52], [-0.0, 1.05, 8.65], [3.92, 6.9, 9.3], [0.0, 4.35, 10.37], [-1.96, 3.18, 10.99], [-0.0, 1.31, 11.2], [0.0, 6.43, 11.58], [-1.96, 5.31, 12.22], [-1.96, 2.65, 13.32], [0.0, 1.53, 13.98], [0.0, 6.63, 14.25], [-1.96, 4.78, 14.51], [0.0, 3.65, 15.17], [-0.0, 0.99, 16.28], [0.0, 6.83, 16.95], [-1.96, 4.98, 17.21], [-0.0, 3.12, 17.47], [3.92, 8.96, 18.14], [-0.0, 6.3, 19.25], [-1.96, 5.17, 19.92], [0.0, 3.32, 20.18], [3.92, 8.43, 20.44], [0.0, 0.34, 21.11], [-1.96, 4.66, 22.18], [0.03, 3.54, 22.84], [3.75, 8.71, 23.1], [-1.95, 6.78, 23.39], [0.12, 5.54, 24.0], [0.15, 2.17, 24.76], [3.95, 9.11, 25.86], [1.6, 7.14, 25.88], [-0.07, 5.44, 26.28], [-1.84, 4.3, 25.57], [0.41, 3.67, 48.49], [-0.56, 7.14, 48.49], [-2.3, 7.15, 47.1], [2.14, 3.66, 47.1], [-0.75, 10.63, 47.3], [-5.28, 7.14, 47.3], [-1.86, 9.32, 47.34], [-4.17, 8.44, 47.34], [4.02, 4.96, 47.33], [1.71, 5.84, 47.33], [5.53, 7.15, 45.88], [0.2, 3.66, 45.88], [-2.69, 7.15, 44.95], [2.54, 3.66, 44.95], [0.64, 3.67, 43.66], [-0.79, 7.15, 43.66], [-3.74, 7.15, 43.63], [-2.3, 10.63, 43.62], [1.1, 5.83, 43.65], [-1.25, 11.95, 43.65], [1.1, 1.5, 43.64], [-1.26, 9.3, 43.64], [2.58, 3.67, 42.28], [-2.74, 7.14, 42.27], [0.19, 3.67, 41.46], [-0.35, 7.14, 41.46], [-2.3, 7.15, 40.1], [2.14, 3.66, 40.1], [-0.8, 10.63, 40.1], [-5.24, 7.15, 40.1], [-1.82, 9.28, 40.1], [-4.22, 8.49, 40.1], [4.07, 5.01, 40.1], [1.66, 5.8, 40.1], [5.53, 7.15, 38.74], [0.2, 3.66, 38.74], [-2.75, 7.15, 37.93], [2.59, 3.66, 37.93], [0.65, 3.67, 36.57], [-0.8, 7.15, 36.57], [-3.74, 7.15, 36.57], [-2.3, 10.63, 36.57], [1.12, 5.8, 36.57], [-1.28, 11.97, 36.57], [1.12, 1.53, 36.56], [-1.29, 9.28, 36.56], [2.58, 3.67, 35.21], [-2.74, 7.14, 35.21], [0.19, 3.67, 34.4], [-0.35, 7.14, 34.39], [-2.29, 7.15, 33.09], [2.15, 3.66, 33.05], [-0.78, 10.62, 33.01], [-5.24, 7.14, 33.05], [-1.84, 9.3, 32.98], [-4.2, 8.46, 32.99], [4.05, 4.98, 32.97], [1.72, 5.83, 33.06], [5.46, 7.11, 31.71], [0.25, 3.74, 31.69], [-2.71, 7.07, 30.86], [2.54, 3.67, 30.78], [0.67, 3.62, 29.38], [-0.74, 7.12, 29.67], [-3.65, 7.09, 29.47], [-2.27, 10.6, 29.5], [1.13, 5.84, 29.0], [-1.26, 11.97, 29.49], [1.17, 1.45, 29.37], [-1.22, 9.27, 29.55], [2.67, 3.65, 28.1], [-2.52, 7.11, 28.22], [0.41, 10.63, 48.49], [5.33, 7.14, 48.49], [3.59, 7.15, 47.1], [2.14, 10.62, 47.1], [-0.75, 3.66, 47.3], [0.6, 7.14, 47.3], [-1.86, 2.36, 47.34], [1.71, 8.44, 47.34], [-1.86, 4.96, 47.33], [-4.18, 5.84, 47.33], [-0.35, 7.15, 45.88], [0.2, 10.62, 45.88], [3.19, 7.15, 44.95], [2.54, 10.62, 44.95], [0.64, 10.63, 43.66], [5.09, 7.15, 43.66], [2.14, 7.15, 43.63], [-2.3, 3.66, 43.62], [-4.79, 5.83, 43.65], [-1.25, 4.99, 43.65], [1.1, 8.47, 43.64], [-1.26, 2.34, 43.64], [2.58, 10.63, 42.28], [3.14, 7.14, 42.27], [0.19, 10.63, 41.46], [5.53, 7.14, 41.46], [3.59, 7.15, 40.1], [2.14, 10.63, 40.1], [-0.8, 3.67, 40.1], [0.64, 7.15, 40.1], [-1.82, 2.32, 40.1], [1.66, 8.49, 40.1], [-1.82, 5.01, 40.1], [-4.23, 5.8, 40.1], [-0.36, 7.15, 38.74], [0.2, 10.63, 38.74], [3.14, 7.15, 37.93], [2.59, 10.63, 37.93], [0.65, 10.63, 36.57], [5.08, 7.15, 36.57], [2.14, 7.15, 36.57], [-2.3, 3.67, 36.57], [-4.76, 5.8, 36.57], [-1.28, 5.01, 36.57], [1.12, 8.49, 36.56], [-1.29, 2.32, 36.56], [2.58, 10.63, 35.21], [3.14, 7.14, 35.21], [0.19, 10.63, 34.4], [5.53, 7.14, 34.39], [3.59, 7.15, 33.04], [2.15, 10.63, 33.04], [-0.79, 3.68, 33.02], [0.68, 7.14, 33.07], [-1.83, 2.34, 32.94], [1.71, 8.46, 33.0], [-1.85, 4.99, 33.01], [-4.2, 5.82, 33.04], [-0.36, 7.1, 31.73], [0.25, 10.62, 31.68], [3.06, 7.07, 30.67], [2.55, 10.71, 30.77], [0.65, 10.6, 29.35], [5.17, 7.15, 29.6], [2.24, 7.14, 29.19], [-2.26, 3.63, 29.5], [-4.73, 5.8, 29.31], [-1.2, 4.98, 29.36], [1.11, 8.41, 29.22], [-1.22, 2.32, 29.72], [2.65, 10.43, 28.13], [3.55, 7.26, 28.07]], "relaxed_positions_A": [[-0.0, 12.93, 7.51], [-3.93, 4.84, 8.09], [0.0, 9.79, 8.52], [1.96, 8.01, 8.65], [-0.0, 6.9, 9.3], [1.96, 11.31, 10.37], [-0.0, 10.14, 10.99], [1.96, 8.27, 11.2], [-3.92, 6.43, 11.58], [0.0, 12.28, 12.22], [0.0, 9.62, 13.32], [1.96, 8.49, 13.98], [-3.92, 6.63, 14.25], [0.0, 11.74, 14.51], [1.96, 10.62, 15.17], [1.96, 7.96, 16.28], [-3.92, 6.83, 16.95], [0.0, 11.94, 17.21], [1.96, 10.09, 17.47], [0.0, 8.96, 18.14], [-3.92, 6.3, 19.25], [0.0, 12.13, 19.92], [1.96, 10.28, 20.18], [0.0, 8.43, 20.44], [1.96, 7.3, 21.11], [-0.05, 11.6, 22.24], [1.94, 10.52, 22.92], [-0.13, 8.66, 23.31], [-5.89, 6.93, 23.36], [-4.08, 5.75, 24.19], [1.79, 9.97, 25.21], [-0.11, 8.9, 25.8], [-1.83, 7.17, 25.79], [-3.88, 5.1, 26.37], [0.05, 10.8, 27.33], [1.96, 5.97, 7.51], [3.92, 4.84, 8.09], [1.97, 2.83, 8.52], [-1.96, 8.01, 8.65], [-3.92, 6.9, 9.3], [-1.96, 11.31, 10.37], [1.96, 3.18, 10.99], [-1.96, 8.27, 11.2], [3.92, 6.43, 11.58], [1.96, 5.31, 12.22], [1.96, 2.65, 13.32], [-1.96, 8.49, 13.98], [3.92, 6.63, 14.25], [1.96, 4.78, 14.51], [-1.96, 10.62, 15.17], [-1.96, 7.96, 16.28], [3.92, 6.83, 16.95], [1.96, 4.98, 17.21], [-1.96, 10.09, 17.47], [-3.92, 8.96, 18.14], [3.92, 6.3, 19.25], [1.96, 5.17, 19.92], [-1.96, 10.28, 20.18], [-3.92, 8.43, 20.44], [-1.96, 7.3, 21.11], [2.01, 4.67, 22.26], [-2.01, 10.48, 22.97], [-3.74, 8.65, 22.9], [1.98, 6.8, 23.46], [4.04, 5.82, 24.36], [-2.27, 10.15, 25.43], [-4.03, 8.8, 26.3], [-5.8, 6.86, 27.11], [4.08, 5.22, 26.53], [0.28, 3.3, 27.37], [-1.96, 5.97, 7.51], [-0.0, 4.84, 8.09], [-1.96, 2.83, 8.52], [-0.0, 1.05, 8.65], [3.92, 6.9, 9.3], [0.0, 4.35, 10.37], [-1.96, 3.18, 10.99], [-0.0, 1.31, 11.2], [0.0, 6.43, 11.58], [-1.96, 5.31, 12.22], [-1.96, 2.65, 13.32], [0.0, 1.53, 13.98], [0.0, 6.63, 14.25], [-1.96, 4.78, 14.51], [0.0, 3.65, 15.17], [0.0, 0.99, 16.28], [0.0, 6.83, 16.95], [-1.96, 4.98, 17.21], [0.0, 3.12, 17.47], [3.92, 8.96, 18.14], [0.0, 6.3, 19.25], [-1.96, 5.17, 19.92], [0.0, 3.32, 20.18], [3.92, 8.43, 20.44], [0.0, 0.34, 21.11], [-1.99, 4.63, 22.23], [-0.01, 3.51, 22.91], [3.75, 8.67, 23.13], [-2.01, 6.76, 23.4], [0.08, 5.52, 24.05], [0.13, 2.0, 24.85], [3.91, 8.99, 25.9], [1.61, 7.07, 25.92], [-0.12, 5.43, 26.34], [-1.85, 4.21, 25.63], [0.48, 3.62, 48.46], [-0.49, 7.09, 48.46], [-2.23, 7.1, 47.07], [2.22, 3.62, 47.07], [-0.68, 10.58, 47.27], [-5.21, 7.1, 47.27], [-1.79, 9.28, 47.31], [-4.1, 8.4, 47.31], [4.09, 4.92, 47.3], [1.78, 5.79, 47.3], [5.6, 7.1, 45.85], [0.27, 3.61, 45.85], [-2.62, 7.1, 44.92], [2.61, 3.61, 44.92], [0.71, 3.62, 43.63], [-0.72, 7.1, 43.63], [-3.67, 7.1, 43.59], [-2.23, 10.58, 43.59], [1.17, 5.78, 43.62], [-1.18, 11.9, 43.62], [1.17, 1.46, 43.61], [-1.18, 9.26, 43.6], [2.66, 3.62, 42.24], [-2.67, 7.1, 42.24], [0.26, 3.62, 41.43], [-0.28, 7.1, 41.43], [-2.23, 7.1, 40.07], [2.21, 3.62, 40.07], [-0.73, 10.58, 40.07], [-5.17, 7.1, 40.07], [-1.75, 9.24, 40.07], [-4.15, 8.45, 40.07], [4.14, 4.96, 40.06], [1.73, 5.75, 40.06], [5.6, 7.1, 38.71], [0.27, 3.62, 38.71], [-2.68, 7.11, 37.9], [2.66, 3.62, 37.9], [0.72, 3.62, 36.54], [-0.73, 7.1, 36.54], [-3.67, 7.1, 36.53], [-2.23, 10.58, 36.53], [1.2, 5.76, 36.54], [-1.21, 11.93, 36.54], [1.19, 1.48, 36.53], [-1.21, 9.23, 36.53], [2.66, 3.62, 35.18], [-2.67, 7.1, 35.17], [0.26, 3.62, 34.36], [-0.28, 7.1, 34.36], [-2.22, 7.09, 33.05], [2.2, 3.6, 33.01], [-0.73, 10.58, 33.0], [-5.18, 7.09, 32.98], [-1.79, 9.25, 32.98], [-4.11, 8.41, 32.98], [4.1, 4.93, 32.97], [1.81, 5.77, 33.05], [5.55, 7.08, 31.64], [0.32, 3.65, 31.69], [-2.6, 7.06, 30.89], [2.6, 3.65, 30.82], [0.75, 3.56, 29.4], [-0.66, 7.06, 29.7], [-3.53, 7.02, 29.5], [-2.18, 10.57, 29.55], [1.16, 5.78, 29.11], [-1.17, 11.94, 29.5], [1.33, 1.41, 29.34], [-1.15, 9.22, 29.6], [2.75, 3.61, 28.16], [-2.38, 6.98, 28.28], [0.48, 10.58, 48.46], [5.4, 7.09, 48.46], [3.66, 7.1, 47.07], [2.22, 10.58, 47.07], [-0.68, 3.62, 47.27], [0.67, 7.1, 47.27], [-1.79, 2.31, 47.31], [1.78, 8.4, 47.31], [-1.79, 4.92, 47.3], [-4.11, 5.79, 47.3], [-0.28, 7.1, 45.85], [0.27, 10.57, 45.85], [3.26, 7.1, 44.92], [2.61, 10.58, 44.92], [0.71, 10.58, 43.63], [5.17, 7.1, 43.63], [2.21, 7.1, 43.59], [-2.23, 3.62, 43.59], [-4.72, 5.78, 43.62], [-1.18, 4.94, 43.62], [1.17, 8.42, 43.61], [-1.18, 2.3, 43.6], [2.66, 10.59, 42.24], [3.21, 7.1, 42.24], [0.26, 10.59, 41.43], [5.61, 7.1, 41.43], [3.66, 7.1, 40.07], [2.21, 10.58, 40.07], [-0.73, 3.62, 40.07], [0.72, 7.1, 40.07], [-1.75, 2.28, 40.07], [1.73, 8.45, 40.07], [-1.75, 4.96, 40.06], [-4.16, 5.75, 40.06], [-0.29, 7.1, 38.71], [0.27, 10.58, 38.71], [3.21, 7.11, 37.9], [2.66, 10.58, 37.9], [0.72, 10.58, 36.54], [5.15, 7.1, 36.54], [2.21, 7.1, 36.53], [-2.23, 3.62, 36.53], [-4.69, 5.76, 36.54], [-1.21, 4.97, 36.54], [1.19, 8.45, 36.53], [-1.21, 2.27, 36.53], [2.66, 10.59, 35.18], [3.21, 7.1, 35.17], [0.26, 10.59, 34.36], [5.61, 7.1, 34.36], [3.68, 7.09, 32.96], [2.2, 10.59, 33.0], [-0.74, 3.62, 33.0], [0.77, 7.09, 33.06], [-1.79, 2.29, 32.97], [1.8, 8.42, 33.01], [-1.81, 4.93, 33.0], [-4.12, 5.78, 32.99], [-0.3, 7.05, 31.74], [0.32, 10.57, 31.67], [3.09, 7.04, 30.75], [2.63, 10.52, 30.81], [0.72, 10.53, 29.37], [5.35, 7.09, 29.22], [2.28, 7.09, 29.3], [-2.17, 3.52, 29.52], [-4.58, 5.7, 29.42], [-1.14, 4.89, 29.47], [1.12, 8.36, 29.28], [-1.1, 2.22, 29.63], [2.7, 10.37, 28.16], [3.47, 7.2, 28.09]], "largest_force_eV_per_A": 0.052}, "notes_on_the_results": {"warnings": ["In the slab of LuVO₄, the elements' potentials have shifted from the bulk's by amounts that differ by 0.33 eV, and their mean places its edges.", "The joined cell has rearranged, moving an atom of O in La₂O₃ by 1.8 Å, and another search could end elsewhere."]}, "run_times": ["structure search with the learned potential PET-MAD and D3 (249 atoms): 649 s on 16 vCPUs (AMD EPYC).", "r²SCAN+rVV10 potentials and edges of a bulk crystal in our DFT code (5 atoms): 6 s on 16 vCPUs (AMD EPYC).", "HSE06 band edges of a bulk crystal in our DFT code (5 atoms): 7 s on 16 vCPUs (AMD EPYC).", "r²SCAN+rVV10 potentials and edges of a bulk crystal in our DFT code (12 atoms): 6 s on 16 vCPUs (AMD EPYC).", "HSE06 band edges of a bulk crystal in our DFT code (12 atoms): 53 s on 16 vCPUs (AMD EPYC).", "r²SCAN+rVV10 relaxation of a slab in our DFT code, 4 runs (144 to 249 atoms): 1,397 to 32,949 s each on 16 vCPUs (Intel Xeon).", "r²SCAN+rVV10 single point of a slab in our DFT code (249 atoms): 4,271 s on 60 vCPUs (AMD EPYC).", "r²SCAN+rVV10 relaxation of a slab in our DFT code (105 atoms): 149 s on 16 vCPUs (Intel Xeon).", "r²SCAN+rVV10 single point of a slab in our DFT code (105 atoms): 61 s on 16 vCPUs (AMD EPYC).", "r²SCAN+rVV10 single point of a slab in our DFT code (144 atoms): 2,589 s on 16 vCPUs (Intel Xeon)."]}